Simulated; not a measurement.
{"formula": "Zn2Se3O8", "space_group": "C2/c", "property": "elastic stiffness", "method": {"name": "r²SCAN, from the stresses under strains of about 1% with the atoms relaxed, at 0 K", "program": "dft", "known_error": "In our tests of r²SCAN on semiconductors and insulators without moments, the bulk modulus was typically 6% from the measured one (167 crystals), and the shear modulus 4%, mostly too high (57)."}, "notes": ["The constants are the independent ones, in Voigt's notation, with x along a and y in the plane of a and b.", "The remaining notes are on the crystal's structure and ground state.", "The gap in r²SCAN is typically 20 to 30% too narrow, by our tests."], "caution": "Some of these results are doubtful; see the notes after them.", "values": {"bulk_modulus_GPa": null, "shear_modulus_GPa": null, "young_modulus_GPa": null, "poisson_ratio": null, "elastically_stable": false, "elastic_constants_GPa": {"C11": 41.4, "C12": 35.9, "C13": 26.3, "C22": 87.6, "C23": 25.4, "C33": 70.9, "C44": 11.5, "C55": 31.4, "C66": 2.9, "C15": 2.0, "C25": 1.2, "C35": -1.2, "C46": 8.0}, "density_g_per_cm3": 4.34}, "structure": {"cell": {"a": 12.922, "b": 5.161, "c": 11.621, "beta": 101.7}, "sites": [["Zn", "8f", 0.2303, 0.176, 0.3526], ["Se", "4e", 0, 0.9059, 0.25], ["Se", "8f", 0.1448, 0.1531, 0.0674], ["O", "8f", 0.0763, 0.1039, 0.3457], ["O", "8f", 0.1091, 0.1157, 0.6403], ["O", "8f", 0.2016, 0.3413, 0.1858], ["O", "8f", 0.2463, 0.4943, 0.4604]], "relaxed_in": "r²SCAN", "starting_structure": "a guess, made by putting other elements into another crystal's structure, and relaxing or resizing it with learned potentials"}, "ground_state": {"method": "r²SCAN", "program": "dft", "energy_above_hull_meV_per_atom": 16, "magnetic_order": "none"}, "notes_on_the_results": {"notes": ["The crystal is mechanically unstable, and has no moduli: a strain in the proportions ε₄ = −0.6, ε₆ = 1 lowers its energy. That strain's stiffness is so near zero that a small error could reverse this."]}, "run_times": {"this_property": ["r²SCAN relaxation in a fixed cell for the elastic constants, 9 runs (26 atoms, 60 k-points): from 18 s (3 steps) to 67 s (10 steps) on 16 vCPUs (AMD EPYC), summing to 6.2 min."]}}